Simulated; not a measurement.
{"title": "S dissolved in β-Ta, between its sites and at its vacancies", "series": ["Light impurities in β-Ta, at vacancies", "Light impurities in β-Ta, between the sites", "S in elemental metals, at vacancies", "S in elemental metals, between the sites"], "method": "Plane-wave PAW DFT in VASP 6.6.1, in a neutral periodic cell of the ideal crystal, of fixed size, with no spin–orbit coupling. The supercells have no spin, though PBEsol tested the guest's main structures for a moment. The learned potentials PET-OMat-S 1.0 and PET-MAD-S 1.6 proposed structures and shaped the optimiser's steps, and give none of the values. r²SCAN relaxed them with quicker settings: a coarse 2×2×2 k-mesh, a smearing of 0.2 eV, a cutoff of 400 eV, and softer PAW datasets, some with fewer semicore shells. Those also gave the guest's force constants, by central differences with the host held still. Its final energies are single points at 500 eV, with the recommended or harder datasets, on a 4×4×4 mesh in the coarse mesh's density (Harris's energy), extrapolated from a smearing of 0.1 eV to none. For those each structure was given any symmetry that it had within 0.1 Å, and stretched to those datasets' lattice, which was relaxed at 800 eV. r²SCAN+rVV10, PBEsol and RPBE gave single points at those structures on the coarse mesh, stretched to each one's own lattice (for r²SCAN+rVV10 only to first order, by the pressure), and take r²SCAN's correction for the mesh and its force constants. Each relaxed its own gases and elements.", "search": "Each potential relaxed the guest from starts all over the crystal and within 2.8 Å of each vacancy, and shook the lowest forms. r²SCAN screened the unlike low ones by single points, and relaxed the likeliest. A lower form can be missed, and the guest meets no other defect or guest. Twenty random cases were searched again, harder and from another seed but with the same potentials. They gave no lower interstitial, and one trap that was 0.04 eV lower. ", "definitions": "A solution energy is that of putting one guest atom in the crystal, in the lowest form found, and is positive where that costs energy. It's static unless it has the zero-point energies, of the guest and the gas alone. At a vacancy the guest may take the empty site or lie beside it, and the removed atom joins the host. A binding energy is that gained when an interstitial guest meets a vacancy that is already there. A solubility is the guests per host atom in equilibrium with 1 bar of each named gas, for an ideal gas and guests that don't meet. Above about −2 it only says how far the guest's activity must fall for the solution to be dilute, and any compound that the guest forms with the host would cap it. Values at a temperature count the guest's own harmonic vibrations and its equivalent places, but not the host's vibrations, expansion, melting or changes of phase, which can be worth a decade or two. A relaxation volume is the defect's swelling of the crystal at a fixed shape: the rise in the cell's pressure times its volume, over the bulk modulus for an even scaling of the perfect crystal. A free crystal's can differ much where the crystal is anisotropic or its atoms shift under pressure, and a small one even in sign. The strain energy is roughly what the even swelling would release, and hasn't been taken off.", "known_errors": "We found no sound measurement for this sort of guest and host, so these values are unchecked. In tests, a still finer mesh moved solution and binding energies by up to 0.07 eV (6%) in eight cases, harder datasets at 600 eV by up to 0.04 eV (1%) in six, and a self-consistent density moved five solution energies by up to 0.03 eV (1%). Seventeen metals' vacancies were within 3% of a second program's. The fine mesh's own correction can be 0.6 eV (20 to 60%), so the other methods, which borrow it, aren't wholly independent. The cell's size wasn't tested. Relaxation volumes come from the coarse mesh, and were up to 12% off for five interstitials, and probably about 20% for copper's vacancy, though one doubtful test gave 50%.", "host": {"name": "β-Ta", "structure": "σ type (the β phase)", "space_group": "P4_2/mnm (136)", "r²SCAN lattice constants, Å": [10.221, 10.221, 5.308], "r²SCAN bulk modulus, under a uniform stretch with no relaxation, GPa": 206, "supercell": "120 sites, about 14 Å or more from their images"}, "forms": {"as an interstitial": {"solution energy, eV": {"from S₂ gas": {"static": {"r²SCAN": -1.23, "r²SCAN+rVV10": -1.41, "PBEsol": -1.46, "RPBE": -0.75}, "with zero-point energies": {"r²SCAN": -1.18, "r²SCAN+rVV10": -1.36, "PBEsol": -1.41, "RPBE": -0.7}}, "from H₂S, leaving H₂": {"static": {"r²SCAN": -0.41, "r²SCAN+rVV10": -0.59, "PBEsol": -0.49, "RPBE": 0.03}, "with zero-point energies": {"r²SCAN": -0.48, "r²SCAN+rVV10": -0.66, "PBEsol": -0.55, "RPBE": -0.04}}}, "agreement": "r²SCAN, r²SCAN+rVV10, PBEsol and RPBE put the static solution energy from S₂ gas from -1.46 to -0.75 eV, a spread of 58% of r²SCAN's value.", "log₁₀ of the solubility in this form": {"under S₂": {"100 °C": {"r²SCAN": 10.4, "r²SCAN+rVV10": 12.8, "PBEsol": 13.5, "RPBE": 3.9}, "400 °C": {"r²SCAN": 3.2, "r²SCAN+rVV10": 4.6, "PBEsol": 4.9, "RPBE": -0.4}, "800 °C": {"r²SCAN": 0.0, "r²SCAN+rVV10": 0.8, "PBEsol": 1.0, "RPBE": -2.3}}, "under H₂S and H₂": {"100 °C": {"r²SCAN": 2.5, "r²SCAN+rVV10": 5.0, "PBEsol": 3.5, "RPBE": -3.5}, "400 °C": {"r²SCAN": -0.1, "r²SCAN+rVV10": 1.3, "PBEsol": 0.5, "RPBE": -3.4}, "800 °C": {"r²SCAN": -1.2, "r²SCAN+rVV10": -0.3, "PBEsol": -0.8, "RPBE": -3.3}}}, "r²SCAN's lowest form": {"form": "The guest lies 1.65 Å from the nearest site, which is one of Ta.", "guest's nearest atoms' distances, Å": {"Ta": [2.23, 2.25, 2.53, 2.53, 2.53, 2.54, 2.54]}, "guest's Bader charge, e": -1.59, "guest's Bader volume, Å³": 15.7, "quanta of the guest's vibrations, meV": [36, 37, 70], "relaxation volume, Å³": 15.3, "strain energy of the fixed cell, eV": 0.07, "atoms around the guest (x y z from it, Å)": "Ta 1.44 -1.44 0.91; Ta -1.44 1.44 -0.95; Ta -0.46 -1.51 -1.97; Ta 1.51 0.46 -1.97; Ta -1.14 1.14 1.95; Ta -1.56 -1.86 0.74; Ta 1.86 1.56 0.74; Ta 2.22 -2.22 -1.95"}}, "at a vacancy": {"site": "Ta has 5 kinds of site, and its lowest vacancy found is on the Wyckoff site 8i alone, and on the site 2a with the guest, so the binding energy includes that move.", "lone vacancy's formation energy, eV": {"r²SCAN": 3.2, "r²SCAN+rVV10": 3.3, "PBEsol": 3.07, "RPBE": 2.98}, "solution energy, with the making of the vacancy, eV": {"from S₂ gas": {"static": {"r²SCAN": -1.2, "r²SCAN+rVV10": -1.4, "PBEsol": -1.61, "RPBE": -0.76}, "with zero-point energies": {"r²SCAN": -1.18, "r²SCAN+rVV10": -1.38, "PBEsol": -1.59, "RPBE": -0.74}}, "from H₂S, leaving H₂": {"static": {"r²SCAN": -0.38, "r²SCAN+rVV10": -0.58, "PBEsol": -0.64, "RPBE": 0.01}, "with zero-point energies": {"r²SCAN": -0.48, "r²SCAN+rVV10": -0.67, "PBEsol": -0.73, "RPBE": -0.08}}}, "binding energy, eV": {"static": {"r²SCAN": 3.17, "r²SCAN+rVV10": 3.28, "PBEsol": 3.22, "RPBE": 2.99}, "with zero-point energies": {"r²SCAN": 3.2, "r²SCAN+rVV10": 3.31, "PBEsol": 3.25, "RPBE": 3.02}}, "agreement": "r²SCAN, r²SCAN+rVV10, PBEsol and RPBE put the static binding energy from 2.99 to 3.28 eV, a spread of 9% of r²SCAN's value.", "log₁₀ of the vacancies per host atom that would trap half of the guests": {"100 °C": {"r²SCAN": -43.5, "r²SCAN+rVV10": -45.0, "PBEsol": -44.2, "RPBE": -41.1}, "400 °C": {"r²SCAN": -24.3, "r²SCAN+rVV10": -25.2, "PBEsol": -24.7, "RPBE": -23.0}, "800 °C": {"r²SCAN": -15.5, "r²SCAN+rVV10": -16.0, "PBEsol": -15.7, "RPBE": -14.6}}, "log₁₀ of the solubility in this form, with vacancies in equilibrium": {"under S₂": {"100 °C": {"r²SCAN": 10.4, "r²SCAN+rVV10": 13.0, "PBEsol": 15.9, "RPBE": 4.5}, "400 °C": {"r²SCAN": 3.4, "r²SCAN+rVV10": 4.8, "PBEsol": 6.4, "RPBE": 0.1}, "800 °C": {"r²SCAN": 0.2, "r²SCAN+rVV10": 1.1, "PBEsol": 2.1, "RPBE": -1.9}}, "under H₂S and H₂": {"100 °C": {"r²SCAN": 2.5, "r²SCAN+rVV10": 5.2, "PBEsol": 6.0, "RPBE": -2.9}, "400 °C": {"r²SCAN": 0.0, "r²SCAN+rVV10": 1.5, "PBEsol": 1.9, "RPBE": -3.0}, "800 °C": {"r²SCAN": -1.0, "r²SCAN+rVV10": -0.1, "PBEsol": 0.2, "RPBE": -2.9}}}, "in r²SCAN": {"form": "The guest lies 0.7 Å from the nearest site, which is one of Ta. Site with no atom of its own within 0.7 Å: Ta (0.7 Å from the guest).", "guest's nearest atoms' distances, Å": {"Ta": [2.56, 2.56, 2.71, 2.71, 2.71, 2.71, 2.78, 2.78]}, "guest's Bader charge, e": -1.4, "guest's Bader volume, Å³": 18.4, "quanta of the guest's vibrations, meV": [23, 30, 32], "relaxation volume, Å³": -4.7, "strain energy of the fixed cell, eV": 0.01, "atoms around the guest (x y z from it, Å)": "Ta 1.08 -1.08 2.06; Ta -1.08 1.08 2.06; Ta -0.62 2.53 -0.73; Ta -2.53 0.62 -0.73; Ta 2.53 -0.62 -0.73; Ta 0.62 -2.53 -0.73; Ta 1.91 1.91 0.61; Ta -1.91 -1.91 0.61; Ta 1.95 1.95 -2.05; Ta -1.95 -1.95 -2.05"}}}, "run_times": ["a perfect crystal, relaxed in r²SCAN in VASP, 3 runs (1 to 30 atoms): 60 to 4,807 s each on 32 vCPUs (AMD EPYC).", "a perfect crystal, relaxed in PBEsol in VASP, 2 runs (1 to 30 atoms): 65 to 2,966 s each on 32 vCPUs (AMD EPYC, Intel Xeon).", "a perfect crystal, relaxed in RPBE in VASP, 2 runs (1 to 30 atoms): 53 to 4,966 s each on 32 vCPUs (AMD EPYC, Intel Xeon).", "a perfect crystal, relaxed in r²SCAN+rVV10 in VASP, 2 runs (1 to 30 atoms): 73 to 3,848 s each on 32 vCPUs (AMD EPYC).", "a reference gas, relaxed in r²SCAN in VASP, with its vibrations, 3 runs (2 to 3 atoms): 197 to 384 s each on 16 vCPUs (AMD EPYC).", "a reference gas, relaxed in PBEsol in VASP, with its vibrations, 3 runs (2 to 3 atoms): 159 to 232 s each on 16 vCPUs (AMD EPYC).", "a reference gas, relaxed in RPBE in VASP, with its vibrations, 3 runs (2 to 3 atoms): 90 to 222 s each on 16 vCPUs (AMD EPYC, Intel Xeon).", "a reference gas, relaxed in r²SCAN+rVV10 in VASP, with its vibrations, 3 runs (2 to 3 atoms): 550 to 1,131 s each on 16 vCPUs (AMD EPYC, Intel Xeon).", "single points in r²SCAN and r²SCAN+rVV10 in VASP, with Bader charges by critic2, and r²SCAN's levels on the fine mesh, 8 runs (119 to 121 atoms): 7,418 to 16,465 s each on 32 vCPUs (AMD EPYC, Intel Xeon).", "a PBEsol single point in VASP, on the coarse mesh, 8 runs (119 to 121 atoms): 977 to 1,892 s each on 16 vCPUs (AMD EPYC, Intel Xeon).", "a RPBE single point in VASP, on the coarse mesh, 8 runs (119 to 121 atoms): 1,374 to 1,968 s each on 16 vCPUs (AMD EPYC, Intel Xeon).", "a search for forms and paths with the learned potential PET-OMat-S 1.0, which only proposes structures (121 atoms): 826 s on 8 vCPUs (AMD EPYC).", "a search for forms and paths with the learned potential PET-MAD-S 1.6, which only proposes structures (121 atoms): 869 s on 8 vCPUs (Intel Xeon).", "the choice of the next runs, with any further paths from the learned potential PET-OMat-S 1.0, 6 runs: 2 to 3 s each on 4 vCPUs (AMD EPYC, Intel Xeon).", "a r²SCAN single point in VASP, to screen a proposed structure, 51 runs (119 to 121 atoms): 937 to 2,875 s each on 16 vCPUs (AMD EPYC, Intel Xeon).", "a r²SCAN relaxation in VASP, with the guest's force constants, 7 runs (120 to 121 atoms): 4,822 to 19,195 s each on 32 vCPUs (AMD EPYC, Intel Xeon).", "a r²SCAN search for a saddle in VASP, with the guest's force constants and a descent to its ends, 6 runs (121 atoms): 5,039 to 28,497 s each on 32 vCPUs (AMD EPYC, Intel Xeon).", "a r²SCAN search for a saddle in VASP, from an elastic band, with the guest's force constants and a descent to its ends (121 atoms): 11,516 s on 32 vCPUs (AMD EPYC).", "PBEsol single points in VASP, with and without spin, 3 runs (120 to 121 atoms): 3,108 to 4,110 s each on 16 vCPUs (AMD EPYC, Intel Xeon).", "a search for single sites' forms with the learned potential PET-MAD-S 1.6, which only proposes structures (119 atoms): 1,420 s on 4 vCPUs (AMD EPYC).", "a search for single sites' forms with the learned potential PET-OMat-S 1.0, which only proposes structures (119 atoms): 773 s on 4 vCPUs (AMD EPYC).", "a r²SCAN relaxation in VASP, 4 runs (119 atoms): 1,493 to 4,038 s each on 32 vCPUs (AMD EPYC, Intel Xeon).", "a search for the guest's forms at a vacancy with the learned potential PET-OMat-S 1.0, which only proposes structures (120 atoms): 473 s on 8 vCPUs (AMD EPYC).", "a search for the guest's forms at a vacancy with the learned potential PET-MAD-S 1.6, which only proposes structures (120 atoms): 839 s on 8 vCPUs (AMD EPYC)."]}